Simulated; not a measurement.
{"formula": "Rb2Ge3P3", "space_group": "C2/m", "property": "orbital make-up of the electronic states", "method": {"name": "r²SCAN+rVV10, with Löwdin's projections of the states", "program": "our DFT code", "known_error": "In our tests on 61 crystals, our DFT code and VASP agreed within 0.05 eV on a centre and 1 point on a share nine times in ten, but another choice of orbitals often changes a share by 10 to 60% of itself, and typically moves a centre by 0.1 eV, or by 0.3 for an early metal's d and 0.7 for a metal's p."}, "notes": ["Our DFT code projects the states on free atoms' orbitals, made orthogonal by Löwdin's method, and our own script averages over energy, so counts and shares are approximate.", "A shell's centre is the mean energy of the middle 80% of its filled states, over all its element's atoms, and its marks are the means around their 10% and 90% points. Its count includes its share of the bonds, so a formally empty shell has one too.", "Energies are from the valence-band top, and states are counted down to −17 eV. A shell may have gaps between its marks, so its centre is a mean and needn't be a level. Weight in a distant band can pull a mark far out, and the centre too.", "The shares of the highest filled and the lowest empty state are means over any states that are degenerate with them. Those within 0.3 eV can differ, since a flatter band nearby can outweigh that state.", "The rest of the states lies in shells that aren't named, such as most elements' outer s, or in no orbital, as between the atoms. Most metals' empty p shells aren't projected on, so their neighbours' counts and shares take in part of that weight.", "These states are calculated without spin–orbit coupling, which would split Rb 4p.", "The remaining notes are on the crystal's structure and ground state.", "The gap in r²SCAN+rVV10 is typically 20 to 30% too narrow, by our tests."], "values": {"filled_shells": {"Rb 4p": {"electrons_per_atom": 6.0, "centre_eV": -11.75, "lower_mark_eV": -12.2, "upper_mark_eV": -11.3}, "Ge 4s": {"electrons_per_atom": 1.4, "centre_eV": -8.46, "lower_mark_eV": -12.5, "upper_mark_eV": -3.2}, "Ge 4p": {"electrons_per_atom": 2.6, "centre_eV": null, "lower_mark_eV": null, "upper_mark_eV": -0.8}, "P 3p": {"electrons_per_atom": 3.8, "centre_eV": -2.55, "lower_mark_eV": -7.0, "upper_mark_eV": -0.6}}, "shares_within_0.3_eV_of_the_valence_band_top_percent": {"P 3p": 55, "Ge 4p": 32, "Ge 4s": 6, "the rest": 6}, "shares_within_0.3_eV_of_the_conduction_band_bottom_percent": {"P 3p": 32, "Ge 4p": 23, "Ge 4s": 23, "the rest": 22}, "shares_of_the_highest_filled_state_percent": {"P 3p": 58, "Ge 4p": 30, "Ge 4s": 7, "the rest": 4}, "shares_of_the_lowest_empty_state_percent": {"P 3p": 33, "Ge 4p": 22, "Ge 4s": 21, "the rest": 23}}, "structure": {"cell": {"a": 18.472, "b": 3.661, "c": 12.784, "beta": 95.56}, "sites": [["Rb", "4i", 0.138, 0, 0.0384], ["Rb", "4i", 0.1843, 0, 0.3761], ["Ge", "4i", 0.0169, 0, 0.2411], ["Ge", "4i", 0.0394, 0, 0.5847], ["Ge", "4i", 0.3422, 0, 0.2366], ["P", "4i", 0.2317, 0, 0.8082], ["P", "4i", 0.3798, 0, 0.4207], ["P", "4i", 0.4517, 0, 0.1593]], "relaxed_in": "r²SCAN+rVV10", "starting_structure": "a guess, made by putting other elements into another crystal's structure, and relaxing or resizing it with learned potentials"}, "ground_state": {"method": "r²SCAN+rVV10", "program": "our DFT code", "energy_above_hull_meV_per_atom": 0, "magnetic_order": "none"}, "notes_on_the_results": {"notes": ["Part of Ge 4p lies far down, among the s bands, which pull its lower mark down to −10.4 eV, and can pull its centre too, which comes out at −3.76 eV, so neither is given as a value.", "The highest energy at which Rb 4p holds most of the states is −11.28 eV, with no empty range between that and the next filled states."]}, "run_times": {"this_property": ["Our DFT code, r²SCAN+rVV10 single point with density of states (16 atoms, 147 k-points, 1,280-point k-mesh for the density of states): 84 s on 16 vCPUs (AMD EPYC)."]}}